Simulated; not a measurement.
{"material": "Fm-3m BaO(100) on Fm-3m GeTe(100)", "family": "junctions of semiconductors and insulators", "design": {"substrate": "GeTe Fm-3m", "film": "BaO", "fit": 1}, "method": "One abrupt interface between two stoichiometric slabs in vacuum, at 0 K, with the film strained to the substrate. Indices are on the axes of each space group's standard setting. Each crystal was relaxed beforehand in r²SCAN+rVV10 in VASP. The learned potential PET-MAD ranked its faces and endings, and with D3 chose the arrangement, and but for magnetic metals and some other magnets set the film's thinning and inner displacements and each slab's far face, which DFT holds as they are. r²SCAN+rVV10 in our DFT code (PAW, 480 eV, dipole correction) relaxed up to 6 Å on each side of the interface, and the same atoms of each slab alone, for up to three pairs of endings. The values are those of the pair with the highest work of separation less the cost of its two cuts, which is the potential's less what the bare slabs gain in DFT. Band edges are those of the unstrained bulk crystals in HSE06, plus any spin–orbit shift from r²SCAN in VASP, lined up by the atoms' potentials in each slab's middle, and followed to the interface along any field there.", "check_against_measurements": {"summary": "The valence offsets were compared with published measurements on 103 pairs, whatever face was measured, and the conduction offsets on 40, many of them derived from measured gaps. They were 0.91 and 0.93 eV off (root mean square). Half of the valence offsets were within 0.38 eV, but 19 missed by over 1 eV, and the worst by 3.9 eV. Sorted afterwards, those with a face that is said to be made neutral by a partly filled plane, or with a warning of a field, did no better than predicting no change, and those with a gap of over 6 eV were about 1.2 eV off. The work and the dipole are unchecked. About a fifth of the library was added after this comparison: most of its magnets, ordered alloys and semimetals, every crystal of over 24 atoms, and those with Pr, Nd or a noble gas.", "properties": {"valence offset": {"bar": "missed, with a mean error in a change of 0.92 eV, against a bar of 0.35 and 1.76 for predicting no change", "least_change_taken_as_resolved": "0.95 eV"}, "conduction offset": {"bar": "missed, with a mean error in a change of 0.70 eV, against a bar of 0.35 and 1.42 for predicting no change", "least_change_taken_as_resolved": "0.95 eV"}}}, "known_limit": "Our DFT code often warns that a k-mesh, which is shifted off Γ, lacks the crystal's symmetry. For 107 bulk crystals with that warning, the HSE06 gaps were within 0.1 eV of VASP's. Its effect on the slabs is untested.", "warnings": ["Spin–orbit coupling may close or invert GeTe's gap, which these edges don't allow for, so they may be out by a few tenths of an eV.", "Nothing tests how far the two crystals would react in time, or whether this interface could be grown. Other faces, endings or oxygen contents can give very different values."], "substrate": {"formula": "GeTe", "space_group": "Fm-3m", "lattice_lengths_A": [5.945, 5.945, 5.945], "face": "(100)", "cells_in_the_ending": 1, "outer_planes_before_relaxing": "GeTe, GeTe at 3.0 Å", "on_the_relaxed_bare_face": "each element's outermost atom lies at a depth of 0.0 Å for Te and 0.2 Å for Ge", "hse06_gap_eV": 0.28, "r2scan_rvv10_gap_without_spin_orbit_coupling_eV": 0.12, "spin_orbit_coupling_included": true, "bare_ionisation_energy_eV": 4.28, "bare_electron_affinity_eV": 4.0}, "film": {"formula": "BaO", "space_group": "Fm-3m", "lattice_lengths_A": [5.516, 5.516, 5.516], "face": "(100)", "cells_in_the_ending": 1, "outer_planes_before_relaxing": "BaO, BaO at 2.8 Å", "on_the_relaxed_bare_face": "each element's outermost atom lies at a depth of 0.0 Å for Ba and 0.2 Å for O", "note": "The lattice lengths are the unstrained crystal's, and the bare levels the strained film's.", "hse06_gap_eV": 3.23, "r2scan_rvv10_gap_without_spin_orbit_coupling_eV": 2.27, "spin_orbit_coupling_included": true, "bare_ionisation_energy_eV": 3.72, "bare_electron_affinity_eV": 0.5}, "fit": "5 cells of BaO(100) on 4 of GeTe(100), with [031] along [011], in 70.7 Å² and 134 atoms; the film is strained by −3.6% and −3.6% in the plane and +2.9% along its normal", "values": {"valence_offset_eV": -1.95, "conduction_offset_eV": 1.0, "work_of_separation_J_per_m2": 0.77, "shortest_distance_across_A": 1.79, "interface_dipole_eV": -2.51, "alignment": "straddling (type I), with the lower conduction edge in GeTe and the higher valence edge in GeTe"}, "standard_errors": {}, "definitions": {"valence_offset_eV": "The film's valence edge less the substrate's.", "conduction_offset_eV": "The film's conduction edge less the substrate's.", "work_of_separation_J_per_m2": "The energy to part the interface into two relaxed slabs, with the film still strained.", "shortest_distance_across_A": "The shortest distance between an atom of the substrate and one of the film.", "interface_dipole_eV": "How far joining raises the film's levels against the substrate's, from where a common vacuum level puts them."}, "search": ["the learned potential PET-MAD, with D3's dispersion, relaxed 32 placings, and has a work of separation of 0.81 J/m² for this one", "GeTe ends, before relaxing and in one cell of its face, in GeTe, GeTe at 3.0 Å", "BaO ends, before relaxing and in one cell of its face, in BaO, BaO at 2.8 Å"], "other_endings": [], "bonding": "shortest distance across 1.79 Å (O–Ge, the film's atom first); contacts within 1.17 times their covalent radii and 0.7 Å of both atoms' shortest: O–Ge 1.4 per nm² at 1.79 Å, Ba–Ge 1.4 per nm² at 3.39 Å, Ba–Te 5.7 per nm² at 3.61–3.67 Å", "structure": {"cell_A": [[8.407, 0.0, 0.0], [0.0, 8.407, 0.0], [0.0, 0.0, 56.0]], "symbols": "Ge Te Ge Te Ge Te Ge Te Ge Te Ge Te Ge Te Ge Te Ge Te Ge Te Ge Te Ge Te Ge Te Ge Te Ge Te Ge Te Ge Te Ge Te Ge Te Ge Te Ge Te Ge Te Ge Te Ge Te Ge Te Ge Te Ge Te Ge Te Ge Te Ge Te Ge Te Ge Te Ba O Ba O Ba O Ba O Ba O Ba O Ba O Ba O Ba O Ba O Ba O Ba O Ba O Ba O Ba O Ba O Ba O Ba O Ba O Ba O Ba O Ba O Ba O Ba O Ba O Ba O Ba O Ba O Ba O Ba O Ba O Ba O Ba O Ba O Ba O", "substrate_atoms": 64, "positions_from_the_learned_potential_A": [[2.1, 2.27, 7.52], [0.0, 8.29, 7.35], [8.4, 0.09, 10.18], [2.1, 2.0, 10.3], [2.1, 2.1, 13.32], [0.0, 0.0, 13.32], [0.0, 0.0, 16.3], [2.1, 2.1, 16.3], [2.1, 2.1, 19.27], [0.0, 0.0, 19.27], [0.0, 0.0, 22.24], [2.1, 2.1, 22.24], [2.06, 2.14, 25.29], [0.09, 0.0, 25.24], [8.32, 0.0, 27.9], [2.16, 2.07, 28.19], [2.1, 6.47, 7.52], [0.0, 4.08, 7.35], [8.4, 4.3, 10.18], [2.1, 6.2, 10.3], [2.1, 6.31, 13.32], [0.0, 4.2, 13.32], [0.0, 4.2, 16.3], [2.1, 6.31, 16.3], [2.1, 6.31, 19.27], [0.0, 4.2, 19.27], [0.0, 4.2, 22.24], [2.1, 6.31, 22.24], [2.06, 6.28, 25.31], [0.08, 4.21, 25.31], [8.26, 4.19, 28.04], [2.19, 6.37, 28.19], [6.31, 2.27, 7.52], [4.2, 8.29, 7.35], [4.2, 0.09, 10.18], [6.31, 2.0, 10.3], [6.31, 2.1, 13.32], [4.2, 0.0, 13.32], [4.2, 0.0, 16.3], [6.31, 2.1, 16.3], [6.31, 2.1, 19.27], [4.2, 0.0, 19.27], [4.2, 0.0, 22.24], [6.31, 2.1, 22.24], [6.18, 2.16, 25.26], [4.28, 0.01, 25.31], [4.03, 0.03, 28.05], [6.41, 2.11, 28.16], [6.31, 6.47, 7.52], [4.2, 4.08, 7.35], [4.2, 4.3, 10.18], [6.31, 6.2, 10.3], [6.31, 6.31, 13.32], [4.2, 4.2, 13.32], [4.2, 4.2, 16.3], [6.31, 6.31, 16.3], [6.31, 6.31, 19.27], [4.2, 4.2, 19.27], [4.2, 4.2, 22.24], [6.31, 6.31, 22.24], [6.17, 6.27, 25.3], [4.27, 4.21, 25.17], [4.1, 4.23, 28.84], [6.43, 6.28, 28.17], [8.3, 0.11, 48.65], [5.77, 0.95, 48.47], [5.77, 0.95, 45.83], [8.29, 0.12, 45.9], [8.29, 0.11, 42.98], [5.77, 0.95, 42.98], [5.77, 0.95, 40.14], [8.29, 0.11, 40.14], [8.29, 0.11, 37.3], [5.77, 0.95, 37.3], [5.8, 0.92, 34.4], [8.29, 0.11, 34.65], [6.69, 3.44, 31.53], [5.8, 0.9, 31.83], [1.57, 5.15, 48.65], [7.45, 5.99, 48.47], [7.45, 6.0, 45.83], [1.56, 5.16, 45.9], [1.57, 5.16, 42.98], [7.45, 6.0, 42.98], [7.45, 6.0, 40.14], [1.57, 5.16, 40.14], [1.57, 5.16, 37.3], [7.45, 6.0, 37.3], [7.47, 6.02, 34.39], [1.63, 5.13, 34.26], [8.32, 0.12, 31.21], [7.48, 6.02, 31.82], [4.93, 6.84, 48.65], [2.41, 7.67, 48.47], [2.41, 7.68, 45.83], [4.93, 6.84, 45.9], [4.93, 6.84, 42.98], [2.41, 7.68, 42.98], [2.41, 7.68, 40.14], [4.93, 6.84, 40.14], [4.93, 6.84, 37.3], [2.41, 7.68, 37.3], [2.38, 7.69, 34.41], [4.91, 6.77, 34.28], [3.23, 1.73, 31.59], [2.39, 7.71, 31.83], [6.61, 3.47, 48.65], [4.09, 4.31, 48.47], [4.09, 4.32, 45.83], [6.61, 3.48, 45.9], [6.61, 3.48, 42.98], [4.09, 4.32, 42.98], [4.09, 4.32, 40.14], [6.61, 3.48, 40.14], [6.61, 3.48, 37.3], [4.09, 4.32, 37.3], [4.09, 4.32, 34.6], [6.54, 3.49, 34.26], [4.97, 6.92, 31.47], [4.08, 4.28, 30.64], [3.25, 1.79, 48.65], [0.73, 2.63, 48.47], [0.73, 2.64, 45.83], [3.25, 1.8, 45.9], [3.25, 1.79, 42.98], [0.73, 2.64, 42.98], [0.73, 2.64, 40.14], [3.25, 1.79, 40.14], [3.25, 1.79, 37.3], [0.73, 2.64, 37.3], [0.7, 2.61, 34.41], [3.26, 1.85, 34.3], [1.49, 5.18, 31.52], [0.68, 2.6, 31.84]], "relaxed_positions_A": [[2.1, 2.27, 7.52], [0.0, 8.29, 7.35], [8.4, 0.09, 10.18], [2.1, 2.0, 10.3], [2.1, 2.1, 13.32], [0.0, 0.0, 13.32], [0.0, 0.0, 16.3], [2.1, 2.1, 16.3], [2.1, 2.1, 19.27], [0.0, 0.0, 19.27], [0.0, 0.0, 22.24], [2.1, 2.1, 22.24], [2.01, 2.15, 25.31], [0.02, -0.0, 25.18], [8.32, 0.03, 27.87], [2.06, 2.07, 28.19], [2.1, 6.47, 7.52], [0.0, 4.08, 7.35], [8.4, 4.3, 10.18], [2.1, 6.2, 10.3], [2.1, 6.31, 13.32], [0.0, 4.2, 13.32], [0.0, 4.2, 16.3], [2.1, 6.31, 16.3], [2.1, 6.31, 19.27], [0.0, 4.2, 19.27], [0.0, 4.2, 22.24], [2.1, 6.31, 22.24], [2.0, 6.27, 25.33], [-0.01, 4.2, 25.26], [8.19, 4.2, 27.99], [2.08, 6.36, 28.18], [6.31, 2.27, 7.52], [4.2, 8.29, 7.35], [4.2, 0.09, 10.18], [6.31, 2.0, 10.3], [6.31, 2.1, 13.32], [4.2, 0.0, 13.32], [4.2, 0.0, 16.3], [6.31, 2.1, 16.3], [6.31, 2.1, 19.27], [4.2, 0.0, 19.27], [4.2, 0.0, 22.24], [6.31, 2.1, 22.24], [6.13, 2.15, 25.3], [4.19, 0.0, 25.27], [3.95, 0.03, 28.0], [6.31, 2.09, 28.17], [6.31, 6.47, 7.52], [4.2, 4.08, 7.35], [4.2, 4.3, 10.18], [6.31, 6.2, 10.3], [6.31, 6.31, 13.32], [4.2, 4.2, 13.32], [4.2, 4.2, 16.3], [6.31, 6.31, 16.3], [6.31, 6.31, 19.27], [4.2, 4.2, 19.27], [4.2, 4.2, 22.24], [6.31, 6.31, 22.24], [6.12, 6.28, 25.32], [4.2, 4.2, 25.15], [4.13, 4.25, 28.84], [6.33, 6.29, 28.17], [8.31, 0.09, 48.68], [5.78, 0.93, 48.49], [5.78, 0.94, 45.85], [8.3, 0.1, 45.92], [8.31, 0.09, 43.0], [5.79, 0.94, 43.0], [5.79, 0.94, 40.16], [8.31, 0.09, 40.16], [8.31, 0.09, 37.32], [5.79, 0.94, 37.32], [5.81, 0.9, 34.43], [8.31, 0.1, 34.65], [6.7, 3.42, 31.57], [5.82, 0.9, 31.86], [1.58, 5.14, 48.68], [7.47, 5.97, 48.49], [7.47, 5.98, 45.85], [1.58, 5.14, 45.92], [1.58, 5.14, 43.0], [7.47, 5.98, 43.0], [7.47, 5.98, 40.16], [1.58, 5.14, 40.16], [1.58, 5.14, 37.32], [7.47, 5.98, 37.32], [7.49, 6.01, 34.42], [1.65, 5.12, 34.26], [8.32, 0.1, 31.26], [7.51, 6.01, 31.85], [4.95, 6.82, 48.68], [2.42, 7.65, 48.49], [2.42, 7.66, 45.85], [4.94, 6.82, 45.92], [4.94, 6.82, 43.0], [2.42, 7.66, 43.0], [2.42, 7.66, 40.16], [4.94, 6.82, 40.16], [4.94, 6.82, 37.32], [2.42, 7.66, 37.32], [2.4, 7.68, 34.42], [4.93, 6.75, 34.24], [3.24, 1.71, 31.59], [2.4, 7.7, 31.85], [6.63, 3.46, 48.68], [4.1, 4.29, 48.49], [4.1, 4.3, 45.85], [6.62, 3.46, 45.92], [6.63, 3.46, 43.0], [4.1, 4.3, 43.0], [4.1, 4.3, 40.16], [6.63, 3.46, 40.16], [6.63, 3.46, 37.32], [4.1, 4.3, 37.32], [4.1, 4.3, 34.62], [6.55, 3.47, 34.26], [4.98, 6.9, 31.53], [4.1, 4.28, 30.63], [3.26, 1.77, 48.68], [0.74, 2.61, 48.49], [0.74, 2.62, 45.85], [3.26, 1.78, 45.92], [3.26, 1.78, 43.0], [0.74, 2.62, 43.0], [0.74, 2.62, 40.16], [3.26, 1.78, 40.16], [3.26, 1.78, 37.32], [0.74, 2.62, 37.32], [0.71, 2.6, 34.43], [3.28, 1.85, 34.28], [1.51, 5.17, 31.55], [0.71, 2.59, 31.86]], "largest_force_eV_per_A": 0.074}, "run_times": ["structure search with the learned potential PET-MAD and D3 (134 atoms): 123 s on 16 vCPUs (Intel Xeon).", "r²SCAN+rVV10 potentials and edges of a bulk crystal in our DFT code, 2 runs (2 atoms): 3 to 4 s each on 16 vCPUs (AMD EPYC).", "HSE06 band edges of a bulk crystal in our DFT code, 2 runs (2 atoms): 5 s each on 16 vCPUs (AMD EPYC).", "r²SCAN+rVV10 relaxation of a slab in our DFT code, 3 runs (64 to 134 atoms): 29 to 564 s each on 16 vCPUs (AMD EPYC).", "r²SCAN+rVV10 single point of a slab in our DFT code, 3 runs (64 to 134 atoms): 34 to 1,092 s each on 16 vCPUs (AMD EPYC, Intel Xeon)."]}